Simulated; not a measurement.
{"property": "cleavage with guests", "host": "TiN", "host_structure": "rock-salt", "plane": "(1 0 0)", "guest": "C on N sites", "coverage": "2.79 per nm², which is 1 in 4 of the plane's own cells", "series": ["The cleavage of rock-salt TiN on (1 0 0), with guests on N sites, 1 in 4 cells", "The cleavage of rock-salt TiN on (1 0 0), with C on N sites"], "definition": "The guests lie in an ordered sheet at the cut. The work of separation is the energy to part the crystal at a cut, per unit area, and so is the sum of the two new faces' energies. The rigid one moves the two sides apart with no atom relaxed, and the traction is its slope with the opening. The relaxed work's change for each guest is the guest's energy on the new face less that in the crystal, which is the segregation energy in Rice and Wang's theory of embrittlement. A negative one weakens the crystal. The number of guests is fixed, as in a fast fracture, and every cell is neutral. The relaxed work takes them from their lowest form in the crystal to their lowest on a face, and the rigid one parts the crystal as it has relaxed around them. The rigid values are those of one cut. The cut one layer further along, or one that leaves the guests on the other half, can be weaker. Other defects of the same atoms in the crystal, such as an interstitial guest beside a vacancy, weren't searched, and may be lower. The z axis is the plane's normal, so a slab's upper face is (1 0 0).", "method": "r²SCAN in VASP 6.6.1 (a patched build), on 48 sites that are 12.7 Å thick, in a cell of 5.98 × 5.98 Å, with about 12.5 Å of vacuum once they're apart. The learned potential PET-MAD ranked the plane's cuts, of which r²SCAN's lowest was taken, and searched the clean faces for a reconstruction in this cell. It then relaxed the guest from the faces' outermost N sites, and from each sort of N site in the crystal, in 22 relaxations. r²SCAN relaxed the lowest forms, and every value and structure here is DFT's. In the crystal the plane's lattice and the cell's lean were held, and its height relaxed on the coarser mesh, so the traction at no opening isn't quite zero. Moments were tried with the guest in the crystal and on a face. In the guest's relaxations, the host's own atoms were given moments only on a face whose clean form has some. Proposed forms in which a layer peels off were left out, since in a metastable crystal they begin another phase. So were clean faces on which the search's heat or hard shakes had put an atom on another element's site, or sunk one metal below another, which takes diffusion. The slab's middle, with 16 of its atoms, was held as in the crystal. The rest was relaxed on 16 k-points, and the energy is on 49 k-points, with Methfessel–Paxton smearing of 0.2 eV and, where its faces differ, a dipole correction. A relaxation had that only if the slab has a gap and its two vacuum levels differ by over 1 eV. The closed cell has the same points in the plane, and its cut was opened by lengthening its third vector, with fewer points along that as it opens, which can move the curve's tail by up to 3% of the work. All values are from plane waves to 600 eV and the PAW datasets Ti_sv_GW, N_GW_new and C_GW_new. Stresses were corrected for the basis's Pulay stress. Moments, parallel on each face, were tried on any d elements among the atoms that lose bonds, and then also on any C or N that loses about three or more. A magnetic state is given if it's over 4 meV lower, so where moments are just setting in, a traction can be too high by a few per cent of the peak. PBEsol, RPBE and r²SCAN+rVV10 repeated the key energies, and the traction at r²SCAN's peak, as single points on its structures, strained to their own lattices, but for r²SCAN+rVV10, which is on r²SCAN's. The other functionals had the starting moments of r²SCAN's magnetic states, and tried no others. Bader's charges are from critic2. Neighbours are listed out to 2.58 Å, or to 1.22 times the nearest one's distance if that is more, and gaps are those on the k-mesh. There is no spin–orbit coupling, zero-point motion or temperature.", "known_errors": "Values of this sort haven't been checked against measurements. In a few tests, a finer k-mesh, a thicker slab or single points in a second code, our DFT code, moved a guest's change in the relaxed work by about 0.01 eV, or under 1% of its cell's work. A harder search of 9 random cases moved none by over 0.01 eV. Those forms are included, but a face, or a guest on a site, may have a lower one too. The changes in the rigid work and the traction depend far more on the guest's form, and on how it lies to the cut: with N in AlN, two equally low forms give the first as 0.0 and −1.0 eV. ", "change_in_the_relaxed_work_eV_per_guest": {"r2SCAN": 0.17, "PBEsol": 0.21, "RPBE": 0.24, "r2SCAN+rVV10": 0.15}, "agreement_on_that_change": "The methods agree on the sign. They span 0.09 eV, or 47% of their mean size.", "change_in_the_relaxed_work_percent": {"r2SCAN": 2.6, "PBEsol": 3.2, "RPBE": 5.2, "r2SCAN+rVV10": 1.9}, "change_in_the_rigid_work_eV_per_guest": {"r2SCAN": 0.26, "PBEsol": 0.3, "RPBE": 0.31, "r2SCAN+rVV10": 0.26}, "change_in_the_peak_traction_percent": {"r2SCAN": 1.6, "PBEsol": 1.9, "RPBE": 2.6, "r2SCAN+rVV10": 1.4}, "agreement_on_the_traction's_change": "A method is within 1.5 percentage points of zero, so the sign is unsure. The methods span 1.2 percentage points, or 64% of their mean size.", "relaxed_work_of_separation_J_per_m2": {"with_guests": {"r2SCAN": 3.03, "PBEsol": 3.07, "RPBE": 2.15, "r2SCAN+rVV10": 3.65}, "clean": {"r2SCAN": 2.96, "PBEsol": 2.98, "RPBE": 2.04, "r2SCAN+rVV10": 3.58}}, "peak_traction_GPa": {"with_guests": {"r2SCAN": 32.6, "PBEsol": 34.2, "RPBE": 27.6, "r2SCAN+rVV10": 34.4}, "clean": {"r2SCAN": 32.0, "PBEsol": 33.5, "RPBE": 26.9, "r2SCAN+rVV10": 34.0}}, "cut": {"bonds_broken_in_the_cell": "8 Ti–N of 2.12 Å", "outermost_atoms": "4 Ti + 4 N on both faces", "gap_between_its_atomic_planes_ang": 2.12}, "perfect_crystal_r2SCAN": {"space_group": "Fm-3m (225)", "conventional_cell_to_which_the_indices_refer": {"a_ang": 4.231}, "atoms": [{"element": "Ti", "neighbours_ang": "6 N at 2.116", "bader_charge_e": 1.83}, {"element": "N", "neighbours_ang": "6 Ti at 2.116", "bader_charge_e": -1.83}]}, "guest_in_the_crystal_r2SCAN": {"distance_from_the_cut's_middle_ang": 1.07, "neighbours_ang": "6 Ti at 2.098", "bader_charge_e": -1.96, "expansion_along_the_normal_on_the_coarser_mesh_ang": 0.06, "that_on_the_finer_mesh_estimated_from_its_remaining_stress_ang": 0.02, "starts_on_the_coarser_mesh": [{"start": "one of the search's", "ended": "as the one given"}], "structure": {"cell_ang": [[5.984, 0.0, 0.0], [0.0, 5.984, 0.0], [0.0, 0.0, 12.749]], "atoms_ang": ["Ti 2.992 2.992 1.073", "N -1.500 1.492 1.068", "Ti 4.488 4.488 3.192", "N 0.000 2.992 3.191", "Ti 5.984 5.984 5.312", "N 1.495 4.487 5.312", "Ti 7.480 7.480 7.433", "N 2.992 5.984 7.442", "Ti 8.976 8.976 9.552", "N 4.484 7.476 9.557", "Ti 10.486 10.458 11.687", "Ti 2.992 5.984 1.056", "N -1.500 4.492 1.068", "Ti 4.488 7.480 3.192", "N 0.000 5.984 3.191", "Ti 5.984 8.976 5.312", "N 1.495 7.482 5.312", "Ti 7.480 10.472 7.433", "N 2.992 8.976 7.433", "Ti 8.976 11.968 9.568", "N 4.484 10.476 9.557", "Ti 10.486 13.478 11.687", "N 5.984 11.968 11.687", "Ti 5.984 2.992 1.039", "N 1.500 1.492 1.068", "Ti 7.480 4.488 3.192", "N 2.992 2.992 3.191", "Ti 8.976 5.984 5.312", "N 4.490 4.487 5.312", "Ti 10.472 7.480 7.433", "N 5.984 5.984 7.433", "Ti 11.968 8.976 9.586", "N 7.484 7.476 9.557", "Ti 13.450 10.458 11.687", "N 8.976 8.976 11.687", "Ti 5.984 5.984 1.073", "N 1.500 4.492 1.068", "Ti 7.480 7.480 3.192", "N 2.992 5.984 3.183", "Ti 8.976 8.976 5.312", "N 4.490 7.482 5.312", "Ti 10.472 10.472 7.433", "N 5.984 8.976 7.434", "Ti 11.968 11.968 9.552", "N 7.484 10.476 9.557", "Ti 13.450 13.478 11.687", "N 8.976 11.968 11.687", "C 5.984 8.976 11.687"]}}, "guest_on_a_face_r2SCAN": {"face": "upper", "height_over_the_host's_outermost_atom_ang": 0.05, "neighbours_ang": "4 Ti at 2.118, 1 Ti at 2.228", "bader_charge_e": -1.87, "work_function_eV": {"upper_face": 3.01, "lower_face": 2.76}, "starts_on_the_coarser_mesh": [{"start": "one of the search's", "ended": "as the one given"}], "structure": {"cell_ang": [[5.984, 0.0, 0.0], [0.0, 5.984, 0.0], [0.0, 0.0, 23.1]], "atoms_ang": ["Ti 2.993 2.992 6.375", "N -1.495 1.496 6.205", "Ti 4.489 4.488 8.384", "N 0.001 2.992 8.361", "Ti 5.985 5.984 10.481", "N 1.497 4.488 10.481", "Ti 7.481 7.480 12.597", "N 2.993 5.984 12.597", "Ti 8.977 8.976 14.688", "N 4.488 7.479 14.728", "Ti 10.478 10.466 16.718", "Ti 2.993 5.984 6.375", "N -1.495 4.488 6.205", "Ti 4.489 7.480 8.384", "N 0.001 5.984 8.359", "Ti 5.985 8.976 10.481", "N 1.497 7.480 10.481", "Ti 7.481 10.472 12.597", "N 2.993 8.976 12.597", "Ti 8.977 11.968 14.689", "N 4.488 10.473 14.728", "Ti 10.478 13.469 16.718", "N 5.985 11.968 16.841", "Ti 5.985 2.992 6.376", "N 1.497 1.496 6.205", "Ti 7.481 4.488 8.384", "N 2.993 2.992 8.359", "Ti 8.977 5.984 10.481", "N 4.489 4.488 10.481", "Ti 10.473 7.480 12.597", "N 5.985 5.984 12.597", "Ti 11.969 8.976 14.697", "N 7.482 7.479 14.728", "Ti 13.460 10.466 16.718", "N 8.977 8.976 16.841", "Ti 5.985 5.984 6.375", "N 1.497 4.488 6.205", "Ti 7.481 7.480 8.384", "N 2.993 5.984 8.360", "Ti 8.977 8.976 10.481", "N 4.489 7.480 10.481", "Ti 10.473 10.472 12.597", "N 5.985 8.976 12.597", "Ti 11.969 11.968 14.688", "N 7.482 10.473 14.728", "Ti 13.460 13.469 16.718", "N 8.977 11.968 16.875", "C 5.985 8.976 16.925"]}}, "clean_slab_r2SCAN": {"work_function_eV": 2.76, "largest_move_from_the_crystal's_sites_ang": 0.13}, "rigid_opening_with_guests_r2SCAN": {"columns": ["opening_ang", "energy_J_per_m2", "traction_GPa"], "rows": ["0 | 0.0 | 1.2", "0.25 | 0.487 | 30.1", "0.38 | 0.9 | 32.6", "0.45 | 1.128 | 32.2", "0.65 | 1.74 | 28.1", "0.9 | 2.357 | 20.3", "1.4 | 3.067 | 8.78", "2.2 | 3.472 | 2.62", "apart | 3.759 | –"]}, "rigid_opening_clean_r2SCAN": {"columns": ["opening_ang", "energy_J_per_m2", "traction_GPa"], "rows": ["0 | 0.0 | -0.44", "0.25 | 0.461 | 29.4", "0.38 | 0.867 | 32.0", "0.45 | 1.091 | 31.7", "0.65 | 1.693 | 27.5", "0.9 | 2.293 | 19.7", "1.4 | 2.967 | 8.1", "2.2 | 3.341 | 2.48", "apart | 3.642 | –"]}, "run_times": ["r²SCAN relaxation of the crystal, in VASP (2 atoms): 165 s on 16 vCPUs (AMD EPYC).", "a search of cuts and their faces on the learned potential PET-MAD (12 atoms): 107 s on 16 vCPUs (AMD EPYC).", "r²SCAN relaxation of a slab, in VASP (12 atoms): 545 s on 16 vCPUs (AMD EPYC).", "r²SCAN trial of moments, in VASP (12 atoms): 229 s on 16 vCPUs (AMD EPYC).", "r²SCAN relaxation of a slab, from a shake, in VASP (12 atoms): 554 s on 16 vCPUs (AMD EPYC).", "a search of faces in a wider cell on the learned potential PET-MAD (48 atoms): 321 s on 16 vCPUs (Intel Xeon).", "r²SCAN relaxation of a slab, in VASP, 2 runs (48 atoms): 872 to 1,365 s each on 32 vCPUs (AMD EPYC, Intel Xeon).", "r²SCAN trial of moments, in VASP, 3 runs (48 atoms): 2,184 to 2,913 s each on 32 vCPUs (AMD EPYC, Intel Xeon).", "r²SCAN relaxation of a slab, from a shake, in VASP (48 atoms): 5,704 s on 32 vCPUs (AMD EPYC).", "a search of a guest's sites on the learned potential PET-MAD (48 atoms): 68 s on 16 vCPUs (Intel Xeon).", "r²SCAN single point of the closed cell, in VASP, 3 runs (48 atoms): 550 to 1,083 s each on 32 vCPUs (AMD EPYC, Intel Xeon).", "r²SCAN single point of a slab, in VASP, 5 runs (48 atoms): 1,246 to 4,158 s each on 32 vCPUs (AMD EPYC, Intel Xeon).", "r²SCAN single point of a partly opened cut, in VASP, 14 runs (48 atoms): 969 to 1,404 s each on 32 vCPUs (AMD EPYC, Intel Xeon).", "PBEsol relaxation of the crystal, in VASP (2 atoms): 27 s on 16 vCPUs (AMD EPYC).", "PBEsol single point of the closed cell, in VASP, 2 runs (48 atoms): 704 to 718 s each on 32 vCPUs (AMD EPYC).", "PBEsol single point of a slab, in VASP, 4 runs (48 atoms): 696 to 962 s each on 32 vCPUs (AMD EPYC).", "PBEsol single point of a partly opened cut, in VASP, 2 runs (48 atoms): 617 to 712 s each on 32 vCPUs (AMD EPYC, Intel Xeon).", "RPBE relaxation of the crystal, in VASP (2 atoms): 20 s on 16 vCPUs (AMD EPYC).", "RPBE single point of the closed cell, in VASP, 2 runs (48 atoms): 643 to 833 s each on 32 vCPUs (AMD EPYC, Intel Xeon).", "RPBE single point of a slab, in VASP, 4 runs (48 atoms): 894 to 980 s each on 32 vCPUs (AMD EPYC).", "RPBE single point of a partly opened cut, in VASP, 2 runs (48 atoms): 990 to 1,067 s each on 32 vCPUs (AMD EPYC).", "r²SCAN+rVV10 single point of the closed cell, in VASP, 2 runs (48 atoms): 793 to 923 s each on 32 vCPUs (AMD EPYC).", "r²SCAN+rVV10 single point of a slab, in VASP, 4 runs (48 atoms): 1,050 to 1,746 s each on 32 vCPUs (AMD EPYC).", "r²SCAN+rVV10 single point of a partly opened cut, in VASP, 2 runs (48 atoms): 1,188 to 1,867 s each on 32 vCPUs (AMD EPYC).", "r²SCAN relaxation of the crystal with its guest, in VASP (48 atoms): 1,913 s on 32 vCPUs (AMD EPYC)."]}